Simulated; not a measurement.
{"material": "Fm-3m Na₂Te(110) on I4₁/amd TiO₂(101)", "family": "junctions of semiconductors and insulators", "design": {"substrate": "TiO2 I4_1/amd", "film": "Na2Te", "fit": 1}, "method": "One abrupt interface between two stoichiometric slabs in vacuum, at 0 K, with the film strained to the substrate. Indices are on the axes of each space group's standard setting. Each crystal was relaxed beforehand in r²SCAN+rVV10 in VASP. The learned potential PET-MAD ranked its faces and endings, and with D3 chose the arrangement, and but for magnetic metals and some other magnets set the film's thinning and inner displacements and each slab's far face, which DFT holds as they are. r²SCAN+rVV10 in our DFT code (PAW, 480 eV, dipole correction) relaxed up to 6 Å on each side of the interface, and the same atoms of each slab alone, for up to three pairs of endings. The values are those of the pair with the highest work of separation less the cost of its two cuts, which is the potential's less what the bare slabs gain in DFT. Band edges are those of the unstrained bulk crystals in HSE06, plus any spin–orbit shift from r²SCAN in VASP, lined up by the atoms' potentials in each slab's middle, and followed to the interface along any field there.", "check_against_measurements": {"summary": "The valence offsets were compared with published measurements on 103 pairs, whatever face was measured, and the conduction offsets on 40, many of them derived from measured gaps. They were 0.91 and 0.93 eV off (root mean square). Half of the valence offsets were within 0.38 eV, but 19 missed by over 1 eV, and the worst by 3.9 eV. Sorted afterwards, those with a face that is said to be made neutral by a partly filled plane, or with a warning of a field, did no better than predicting no change, and those with a gap of over 6 eV were about 1.2 eV off. The work and the dipole are unchecked. About a fifth of the library was added after this comparison: most of its magnets, ordered alloys and semimetals, every crystal of over 24 atoms, and those with Pr, Nd or a noble gas.", "properties": {"valence offset": {"bar": "missed, with a mean error in a change of 0.92 eV, against a bar of 0.35 and 1.76 for predicting no change", "least_change_taken_as_resolved": "0.95 eV"}, "conduction offset": {"bar": "missed, with a mean error in a change of 0.70 eV, against a bar of 0.35 and 1.42 for predicting no change", "least_change_taken_as_resolved": "0.95 eV"}}}, "known_limit": "Our DFT code often warns that a k-mesh, which is shifted off Γ, lacks the crystal's symmetry. For 107 bulk crystals with that warning, the HSE06 gaps were within 0.1 eV of VASP's. Its effect on the slabs is untested.", "warnings": ["Nothing tests how far the two crystals would react in time, or whether this interface could be grown. Other faces, endings or oxygen contents can give very different values."], "substrate": {"formula": "TiO2", "space_group": "I4_1/amd", "lattice_lengths_A": [3.785, 3.785, 9.516], "face": "(101)", "cells_in_the_ending": 1, "outer_planes_before_relaxing": "O, TiO at 0.8 Å, TiO at 1.5 Å, O at 2.3 Å", "on_the_relaxed_bare_face": "each element's outermost atom lies at a depth of 0.0 Å for O and 0.8 Å for Ti", "hse06_gap_eV": 3.59, "r2scan_rvv10_gap_without_spin_orbit_coupling_eV": 2.48, "spin_orbit_coupling_included": false, "bare_ionisation_energy_eV": 8.53, "bare_electron_affinity_eV": 4.94}, "film": {"formula": "Na2Te", "space_group": "Fm-3m", "lattice_lengths_A": [7.223, 7.223, 7.223], "face": "(110)", "cells_in_the_ending": 1, "outer_planes_before_relaxing": "Na₂Te, Na₂Te at 2.6 Å", "on_the_relaxed_bare_face": "each element's outermost atom lies at a depth of 0.0 Å for Te and 0.0 Å for Na", "note": "The lattice lengths are the unstrained crystal's, and the bare levels the strained film's.", "hse06_gap_eV": 2.72, "r2scan_rvv10_gap_without_spin_orbit_coupling_eV": 2.66, "spin_orbit_coupling_included": true, "bare_ionisation_energy_eV": 5.1, "bare_electron_affinity_eV": 2.38}, "fit": "2 cells of Na₂Te(110) on 4 of TiO₂(101), with [001] along [010], in 77.5 Å² and 192 atoms; the film is strained by +4.8% and +0.3% in the plane and −1.7% along its normal", "values": {"valence_offset_eV": 2.72, "conduction_offset_eV": 1.85, "work_of_separation_J_per_m2": 0.7, "shortest_distance_across_A": 2.22, "interface_dipole_eV": -0.72, "alignment": "staggered (type II), with the lower conduction edge in TiO₂ and the higher valence edge in Na₂Te"}, "standard_errors": {}, "definitions": {"valence_offset_eV": "The film's valence edge less the substrate's.", "conduction_offset_eV": "The film's conduction edge less the substrate's.", "work_of_separation_J_per_m2": "The energy to part the interface into two relaxed slabs, with the film still strained.", "shortest_distance_across_A": "The shortest distance between an atom of the substrate and one of the film.", "interface_dipole_eV": "How far joining raises the film's levels against the substrate's, from where a common vacuum level puts them."}, "search": ["the learned potential PET-MAD, with D3's dispersion, relaxed 32 placings, and has a work of separation of 0.76 J/m² for this one", "TiO₂ ends, before relaxing and in one cell of its face, in O, TiO at 0.8 Å, TiO at 1.5 Å, O at 2.3 Å", "Na₂Te ends, before relaxing and in one cell of its face, in Na₂Te, Na₂Te at 2.6 Å"], "other_endings": [], "bonding": "shortest distance across 2.22 Å (Na–O, the film's atom first); contacts within 1.17 times their covalent radii and 0.7 Å of both atoms' shortest: Na–O 7.7 per nm² at 2.22–2.55 Å, Te–Ti 2.6 per nm² at 2.90–3.01 Å", "structure": {"cell_A": [[-7.571, 0.0, 0.0], [0.0, -10.242, 0.0], [0.0, 0.0, 53.76]], "symbols": "O Ti O O Ti O O Ti O O Ti O O Ti O O Ti O O Ti O O Ti O O Ti O O Ti O O Ti O O Ti O O Ti O O Ti O O Ti O O Ti O O Ti O O Ti O O Ti O O Ti O O Ti O O Ti O O Ti O O Ti O O Ti O O Ti O O Ti O O Ti O O Ti O O Ti O O Ti O O Ti O O Ti O O Ti O O Ti O O Ti O O Ti O O Ti O O Ti O O Ti O O Ti O O Ti O O Ti O O Ti O O Ti O O Ti O O Ti O O Ti O Na Na Te Na Na Te Na Na Te Na Na Te Na Na Te Na Na Te Na Na Te Na Na Te Na Na Te Na Na Te Na Na Te Na Na Te Na Na Te Na Na Te Na Na Te Na Na Te", "substrate_atoms": 144, "positions_from_the_learned_potential_A": [[-5.68, -4.17, 7.28], [-5.68, -2.56, 8.13], [-3.79, -2.06, 7.91], [-5.68, -0.61, 8.68], [-3.79, -0.23, 8.7], [-5.68, -3.5, 9.64], [-3.79, -0.62, 10.74], [-5.67, -3.98, 11.53], [-3.79, -3.58, 11.66], [-5.68, -2.1, 12.21], [-3.79, -1.74, 12.36], [-5.68, -5.01, 13.09], [-3.79, -2.07, 14.27], [-3.79, -0.22, 15.0], [-3.79, -4.98, 15.14], [-5.68, -3.5, 15.73], [-3.79, -3.13, 15.88], [-3.79, -1.29, 16.61], [-3.79, -3.47, 17.78], [-3.79, -1.62, 18.52], [-5.68, -1.26, 18.66], [-5.68, -4.9, 19.25], [-3.79, -4.53, 19.4], [-3.79, -2.69, 20.13], [-3.79, -4.87, 21.3], [-3.79, -3.02, 22.03], [-5.67, -2.67, 22.17], [-3.77, -1.18, 22.75], [-5.67, -0.81, 22.88], [-3.77, -4.13, 23.64], [-5.68, -1.25, 24.79], [-3.75, -4.5, 25.59], [-5.65, -4.12, 25.72], [-3.72, -2.63, 26.34], [-5.63, -2.21, 26.41], [-5.72, -0.48, 27.11], [-1.9, -4.17, 7.28], [-1.9, -2.56, 8.13], [-0.0, -2.06, 7.91], [-1.9, -0.61, 8.68], [-0.01, -0.23, 8.7], [-1.89, -3.5, 9.64], [-0.0, -0.62, 10.74], [-1.89, -3.98, 11.53], [-7.57, -3.58, 11.66], [-1.89, -2.1, 12.21], [-0.0, -1.74, 12.36], [-1.89, -5.01, 13.09], [-0.0, -2.07, 14.27], [-0.0, -0.22, 15.0], [-0.0, -4.98, 15.14], [-1.89, -3.5, 15.73], [-0.0, -3.13, 15.88], [-0.0, -1.29, 16.61], [-0.0, -3.47, 17.78], [-0.0, -1.62, 18.52], [-1.89, -1.26, 18.66], [-1.89, -4.9, 19.25], [-0.0, -4.53, 19.4], [-0.0, -2.69, 20.13], [-0.0, -4.87, 21.3], [-0.0, -3.02, 22.03], [-1.89, -2.67, 22.18], [-7.56, -1.18, 22.73], [-1.88, -0.79, 22.83], [-7.53, -4.13, 23.66], [-1.83, -1.22, 24.74], [-7.53, -4.48, 25.63], [-1.85, -4.12, 25.68], [-7.56, -2.69, 26.5], [-1.86, -2.19, 26.2], [-1.85, -0.6, 27.16], [-3.79, -9.29, 7.28], [-3.79, -7.68, 8.13], [-1.89, -7.18, 7.91], [-3.79, -5.73, 8.68], [-1.9, -5.35, 8.7], [-3.79, -8.62, 9.64], [-1.89, -5.74, 10.74], [-3.78, -9.1, 11.53], [-1.89, -8.7, 11.66], [-3.79, -7.22, 12.21], [-1.89, -6.86, 12.36], [-3.79, -10.13, 13.09], [-1.89, -7.19, 14.27], [-1.89, -5.34, 15.0], [-1.89, -10.1, 15.14], [-3.79, -8.62, 15.73], [-1.89, -8.26, 15.88], [-1.89, -6.41, 16.61], [-1.89, -8.59, 17.78], [-1.89, -6.74, 18.52], [-3.79, -6.38, 18.66], [-3.79, -10.02, 19.25], [-1.89, -9.65, 19.4], [-1.89, -7.81, 20.13], [-1.89, -9.99, 21.3], [-1.89, -8.14, 22.03], [-3.79, -7.8, 22.19], [-1.9, -6.3, 22.7], [-3.78, -5.93, 22.88], [-1.91, -9.25, 23.69], [-3.77, -6.36, 24.78], [-1.93, -9.59, 25.64], [-3.8, -9.28, 25.83], [-1.92, -7.8, 26.47], [-3.84, -7.29, 26.41], [-3.69, -5.58, 27.09], [-0.0, -9.29, 7.28], [-0.0, -7.68, 8.13], [-5.68, -7.18, 7.91], [-0.0, -5.73, 8.68], [-5.69, -5.35, 8.7], [-0.0, -8.62, 9.64], [-5.68, -5.74, 10.74], [-7.57, -9.1, 11.53], [-5.68, -8.7, 11.66], [-0.0, -7.22, 12.21], [-5.68, -6.86, 12.36], [-0.0, -10.13, 13.09], [-5.68, -7.19, 14.27], [-5.68, -5.34, 15.0], [-5.68, -10.1, 15.14], [-0.0, -8.62, 15.73], [-5.68, -8.26, 15.88], [-5.68, -6.41, 16.61], [-5.68, -8.59, 17.78], [-5.68, -6.74, 18.52], [-0.0, -6.38, 18.66], [-0.0, -10.02, 19.25], [-5.68, -9.65, 19.4], [-5.68, -7.81, 20.13], [-5.68, -9.99, 21.3], [-5.68, -8.14, 22.03], [-0.01, -7.8, 22.18], [-5.69, -6.31, 22.76], [-7.57, -5.91, 22.82], [-5.69, -9.26, 23.65], [-0.12, -6.34, 24.72], [-5.7, -9.63, 25.58], [-0.03, -9.27, 25.78], [-5.72, -7.72, 26.15], [-0.03, -7.29, 26.2], [-7.57, -5.7, 27.1], [-2.83, -7.95, 46.45], [-7.08, -7.95, 46.45], [-1.17, -0.27, 46.48], [-6.84, -0.27, 44.06], [-3.06, -0.27, 44.06], [-4.95, -7.95, 44.15], [-3.05, -7.95, 41.58], [-6.84, -7.95, 41.58], [-1.16, -0.27, 41.58], [-6.83, -0.27, 39.07], [-3.06, -0.27, 39.07], [-4.94, -7.95, 39.07], [-3.05, -7.95, 36.56], [-6.84, -7.95, 36.56], [-1.16, -0.27, 36.56], [-6.83, -0.27, 34.05], [-3.06, -0.27, 34.05], [-4.94, -7.95, 34.05], [-2.93, -7.99, 31.58], [-6.83, -8.05, 31.51], [-1.18, -0.27, 31.56], [-7.45, -0.45, 28.66], [-3.72, -0.32, 28.49], [-4.77, -7.9, 29.22], [-2.83, -2.83, 46.45], [-7.08, -2.83, 46.45], [-1.17, -5.39, 46.48], [-6.84, -5.4, 44.06], [-3.06, -5.39, 44.06], [-4.95, -2.83, 44.15], [-3.05, -2.83, 41.58], [-6.84, -2.83, 41.58], [-1.16, -5.39, 41.58], [-6.83, -5.39, 39.07], [-3.06, -5.39, 39.07], [-4.94, -2.83, 39.07], [-3.05, -2.83, 36.56], [-6.84, -2.83, 36.56], [-1.16, -5.39, 36.56], [-6.83, -5.39, 34.05], [-3.06, -5.39, 34.05], [-4.94, -2.83, 34.05], [-3.08, -2.73, 31.52], [-7.01, -2.79, 31.66], [-1.16, -5.39, 31.58], [-6.7, -5.45, 29.17], [-3.19, -5.27, 29.24], [-5.22, -2.84, 29.28]], "relaxed_positions_A": [[-5.68, -4.17, 7.28], [-5.68, -2.56, 8.13], [-3.79, -2.06, 7.91], [-5.68, -0.61, 8.68], [-3.79, -0.23, 8.7], [-5.68, -3.5, 9.64], [-3.79, -0.62, 10.74], [-5.67, -3.98, 11.53], [-3.79, -3.58, 11.66], [-5.68, -2.1, 12.21], [-3.79, -1.74, 12.36], [-5.68, -5.01, 13.09], [-3.79, -2.07, 14.27], [-3.79, -0.22, 15.0], [-3.79, -4.98, 15.14], [-5.68, -3.5, 15.73], [-3.79, -3.13, 15.88], [-3.79, -1.29, 16.61], [-3.79, -3.47, 17.78], [-3.79, -1.62, 18.52], [-5.68, -1.26, 18.66], [-5.68, -4.9, 19.25], [-3.79, -4.53, 19.4], [-3.79, -2.69, 20.13], [-3.79, -4.87, 21.3], [-3.79, -3.02, 22.03], [-5.67, -2.66, 22.16], [-3.77, -1.18, 22.76], [-5.67, -0.81, 22.92], [-3.75, -4.12, 23.64], [-5.66, -1.22, 24.8], [-3.74, -4.47, 25.6], [-5.64, -4.08, 25.71], [-3.72, -2.6, 26.34], [-5.63, -2.19, 26.48], [-5.7, -0.44, 27.11], [-1.9, -4.17, 7.28], [-1.9, -2.56, 8.13], [-0.0, -2.06, 7.91], [-1.9, -0.61, 8.68], [-0.01, -0.23, 8.7], [-1.89, -3.5, 9.64], [-0.0, -0.62, 10.74], [-1.89, -3.98, 11.53], [-7.57, -3.58, 11.66], [-1.89, -2.1, 12.21], [0.0, -1.74, 12.36], [-1.89, -5.01, 13.09], [0.0, -2.07, 14.27], [0.0, -0.22, 15.0], [0.0, -4.98, 15.14], [-1.89, -3.5, 15.73], [0.0, -3.13, 15.88], [0.0, -1.29, 16.61], [0.0, -3.47, 17.78], [0.0, -1.62, 18.52], [-1.89, -1.26, 18.66], [-1.89, -4.9, 19.25], [0.0, -4.53, 19.4], [0.0, -2.69, 20.13], [0.0, -4.87, 21.3], [0.0, -3.02, 22.03], [-1.88, -2.66, 22.17], [-7.57, -1.18, 22.74], [-1.89, -0.79, 22.85], [-7.53, -4.12, 23.65], [-1.83, -1.19, 24.76], [-7.53, -4.45, 25.63], [-1.84, -4.07, 25.67], [-7.54, -2.66, 26.5], [-1.85, -2.15, 26.24], [-1.86, -0.56, 27.18], [-3.79, -9.29, 7.28], [-3.79, -7.68, 8.13], [-1.89, -7.18, 7.91], [-3.79, -5.73, 8.68], [-1.9, -5.35, 8.7], [-3.79, -8.62, 9.64], [-1.89, -5.74, 10.74], [-3.78, -9.1, 11.53], [-1.89, -8.7, 11.66], [-3.79, -7.22, 12.21], [-1.89, -6.86, 12.36], [-3.79, -10.13, 13.09], [-1.89, -7.19, 14.27], [-1.89, -5.34, 15.0], [-1.89, -10.1, 15.14], [-3.79, -8.62, 15.73], [-1.89, -8.26, 15.88], [-1.89, -6.41, 16.61], [-1.89, -8.59, 17.78], [-1.89, -6.74, 18.52], [-3.79, -6.38, 18.66], [-3.79, -10.02, 19.25], [-1.89, -9.65, 19.4], [-1.89, -7.81, 20.13], [-1.89, -9.99, 21.3], [-1.89, -8.14, 22.03], [-3.79, -7.79, 22.17], [-1.9, -6.3, 22.71], [-3.78, -5.92, 22.91], [-1.9, -9.23, 23.68], [-3.77, -6.33, 24.8], [-1.91, -9.57, 25.65], [-3.78, -9.24, 25.81], [-1.91, -7.78, 26.5], [-3.82, -7.27, 26.45], [-3.64, -5.55, 27.1], [-0.0, -9.29, 7.28], [-0.0, -7.68, 8.13], [-5.68, -7.18, 7.91], [-0.0, -5.73, 8.68], [-5.69, -5.35, 8.7], [-0.0, -8.62, 9.64], [-5.68, -5.74, 10.74], [-7.57, -9.1, 11.53], [-5.68, -8.7, 11.66], [0.0, -7.22, 12.21], [-5.68, -6.86, 12.36], [0.0, -10.13, 13.09], [-5.68, -7.19, 14.27], [-5.68, -5.34, 15.0], [-5.68, -10.1, 15.14], [0.0, -8.62, 15.73], [-5.68, -8.26, 15.88], [-5.68, -6.41, 16.61], [-5.68, -8.59, 17.78], [-5.68, -6.74, 18.52], [0.0, -6.38, 18.66], [0.0, -10.02, 19.25], [-5.68, -9.65, 19.4], [-5.68, -7.81, 20.13], [-5.68, -9.99, 21.3], [-5.68, -8.14, 22.03], [-0.0, -7.78, 22.16], [-5.69, -6.31, 22.77], [-7.57, -5.91, 22.84], [-5.69, -9.25, 23.64], [-0.13, -6.31, 24.74], [-5.68, -9.6, 25.59], [-0.03, -9.24, 25.79], [-5.71, -7.69, 26.12], [-0.0, -7.26, 26.23], [-7.54, -5.65, 27.1], [-2.94, -7.89, 46.49], [-7.19, -7.89, 46.5], [-1.28, -0.21, 46.53], [-6.95, -0.21, 44.1], [-3.17, -0.21, 44.1], [-5.06, -7.89, 44.19], [-3.15, -7.89, 41.62], [-6.95, -7.89, 41.62], [-1.27, -0.21, 41.62], [-6.94, -0.21, 39.11], [-3.17, -0.21, 39.11], [-5.05, -7.89, 39.11], [-3.15, -7.89, 36.6], [-6.95, -7.89, 36.6], [-1.27, -0.21, 36.6], [-6.94, -0.21, 34.09], [-3.17, -0.21, 34.09], [-5.05, -7.89, 34.09], [-3.06, -7.93, 31.62], [-6.94, -7.98, 31.58], [-1.29, -0.21, 31.5], [-7.4, -0.3, 28.69], [-3.66, -0.27, 28.63], [-4.91, -7.85, 29.19], [-2.94, -2.77, 46.49], [-7.19, -2.77, 46.5], [-1.28, -5.33, 46.53], [-6.95, -5.33, 44.1], [-3.17, -5.33, 44.1], [-5.06, -2.77, 44.19], [-3.15, -2.77, 41.62], [-6.95, -2.77, 41.62], [-1.27, -5.33, 41.62], [-6.94, -5.33, 39.11], [-3.17, -5.33, 39.11], [-5.05, -2.77, 39.11], [-3.15, -2.77, 36.6], [-6.95, -2.77, 36.6], [-1.27, -5.33, 36.6], [-6.94, -5.33, 34.09], [-3.17, -5.33, 34.09], [-5.05, -2.77, 34.09], [-3.16, -2.69, 31.6], [-7.08, -2.72, 31.68], [-1.26, -5.33, 31.59], [-6.82, -5.39, 29.21], [-3.26, -5.25, 29.27], [-5.24, -2.84, 29.28]], "largest_force_eV_per_A": 0.055}, "run_times": ["structure search with the learned potential PET-MAD and D3 (192 atoms): 266 s on 16 vCPUs (Intel Xeon).", "r²SCAN+rVV10 potentials and edges of a bulk crystal in our DFT code, 2 runs (3 to 6 atoms): 5 to 7 s each on 16 vCPUs (AMD EPYC, Intel Xeon).", "HSE06 band edges of a bulk crystal in our DFT code, 2 runs (3 to 6 atoms): 6 to 8 s each on 16 vCPUs (AMD EPYC).", "r²SCAN+rVV10 relaxation of a slab in our DFT code, 3 runs (48 to 192 atoms): 33 to 766 s each on 16 vCPUs (AMD EPYC).", "r²SCAN+rVV10 single point of a slab in our DFT code, 3 runs (48 to 192 atoms): 20 to 701 s each on 16 vCPUs (AMD EPYC, Intel Xeon)."]}